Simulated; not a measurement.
{"film": "amorphous In–Ga oxide (In:Ga = 3:1)", "defect": "an added N₂ molecule", "series": "N₂ molecules in amorphous In–Ga oxide (In:Ga = 3:1), from site to site", "method": "Plane-wave PAW DFT in our DFT code, at the one k-point (¼, ¼, ¼) and at the film's own fixed lattice. r²SCAN found the structures, with the middle of a smooth cutoff at 330 eV in the searches and then at 540 eV. HSE06, DD-PBE0 and HISS are single points at those structures, at 510 eV. DD-PBE0 has 1/ε∞ = 0.255 of exact exchange, by the film's calculated ε∞, and HISS is a double range-separated hybrid. An even number of electrons was relaxed without spin, and then tested for a lower magnetic state in r²SCAN, but not in the hybrids. \"HSE06, relaxed\" is no single point, but has each structure converged again in HSE06. At each charge DFT relaxed starting structures about the site. Where a first round of those gave a form of the wanted sort, with an even number of electrons, a learned potential proposed more. The lowest form of that sort was taken, which needn't be the lowest in the cell. Where hops were searched, it then settled, step by step, into any lower minimum that it reaches with its charge kept, either over less than 0.2 eV or, if that minimum is no hop away, by a way no higher than its lowest hop. The film wasn't annealed about it. Only whole, neutral N₂ was searched. The first starts lay within about 3.5 Å of the chosen O, and were followed wherever they relaxed to. No dispersion correction was added, which would lower a molecule's energy in the film. Its turning and rattling are treated as harmonic vibrations, which is crude in a wide void. A formation energy counts from the free molecule at rest. The edges are from a 2×2×2 mesh through Γ. Electrons that spread over more than a quarter of the atoms are the band's, and give no value. Atoms' charges and spins, lengths and harmonic wavenumbers are r²SCAN's, the last with all but the defect's own atoms held. A free energy adds the ideal gases, those atoms' modes and an O₂'s spin states, less the chosen O's three modes for each O of the film that those atoms include or replace, and no other change in the film's vibrations or edges. To see whether the glass itself had relaxed, each of r²SCAN's forms was undone and relaxed, which can miss a gain. A form one hop away wasn't, and may include one. It's the end of a hop that was recorded, and others may end lower. In, Ga and Zn count as bonded to O, F or N within 2.65, 2.35 and 2.5 Å, and to Cl within 0.35 more. Two anions are bonded within 2.1 Å, or 2.3 with Cl. A metal's count of O leaves out an added O₂. Its bond to O is broken or made if it passes that length by 0.15 Å on both sides. Coordinates are in Å from the middle of the defect's anions, or from the O that has most of a lone hole, as are a form's distances to the chosen site and to other forms. The film's change leaves out any atom that is added or taken out, with its bonds.", "film's_making": "The film is modelled by 8 cubic, periodic and stoichiometric cells of 180 atoms, with no surface and no hydrogen of their own. A learned potential cooled each from a melt, at 10 K/ps from 1,900 to 700 K, at no pressure. r²SCAN relaxed the cells to zero pressure, though a cube keeps a shear stress of about 1 GPa, and aged them: it put a vacancy (neutral, and +2) or a proton at each O, or a hydride beside each metal atom, relaxed, undid that and relaxed again, and kept any form that was over 0.04 eV lower with no O–O or metal–metal bond. A wider search can still find lower ones. A sputtered or ALD film isn't made so, and its structure may differ.", "known_errors": "At 30 sites of ten such defects in three compositions, r²SCAN's search was repeated with up to twice the starts and other random shakes. Of their 55 forms, 51 kept their energy within 0.05 eV. The other four differed by 0.3 to 0.5 eV (20 to 35% of r²SCAN's mean gap), two each way, so a search can miss a lower form. In cells four times as large, relaxed again in r²SCAN at the lower cutoff and with no new search, 55 formation energies moved by 0.13 eV, and 39 levels by 0.12 (root mean squares; both about 9% of that gap). Those of charged added O, of two holes and of two trapped electrons moved by up to 0.5. At the same structures, 16 r²SCAN levels differed in VASP by 0.04 eV, and 47 formation energies by 0.08 (root mean squares; 3 and 6% of that gap).", "lab_check": "No energy or level of this defect in an amorphous film was compared with a measurement, so those and their trends with composition are unchecked.", "cell": {"atoms": "In54 Ga18 O108", "side_Å": 13.36, "film's_density_g/cm³": 6.51}, "site": "cell 2, site 149, an O that was chosen beside its cell's widest void", "cell's_gap_eV": {"r²SCAN": 1.31, "HSE06": 2.28, "DD-PBE0": 3.02, "HISS": 3.21, "HSE06, relaxed": 2.39}, "charges": [{"charge": "0", "starting_structures": "27", "it_is": "an N₂ molecule", "bonds": ["N–N at 1.095 Å"], "its_anions": [{"atom": "N", "its_metals_(and_how_many_O_each_has)": "none", "Bader_charge_e": -0.09}, {"atom": "N", "its_metals_(and_how_many_O_each_has)": "none", "Bader_charge_e": -0.01}], "from_the_chosen_site_Å": 2.14, "film's_change": {"furthest_move": "O by 0.69 Å", "move_over_0.5_Å": "1 O", "bonds_made": "1 Ga–O"}, "atoms_within_3.5_Å_xyz": "N 0.21 0.24 -0.44; N -0.21 -0.24 0.45; O 0.42 1.68 1.90; O -1.87 0.31 -1.97; O 2.34 -1.19 -0.86; O -1.21 -2.57 -0.76; In 0.85 -2.62 -1.09; O -2.76 1.11 0.95; In 2.18 2.17 0.60; In -1.70 0.70 2.71; In -2.42 2.15 -0.79; O 0.76 -3.15 1.11; O -1.70 -1.83 2.35", "its_own_atoms'_wavenumbers_cm⁻¹": [2368, 231, 209, 178, 165, 134], "formation_energy_eV": {"r²SCAN": 1.19, "HSE06": 1.57, "DD-PBE0": 1.55, "HISS": 1.5, "HSE06, relaxed": 1.52}, "to_add_for_a_free_energy_eV": {"against": "1 bar of N₂", "100 °C": 0.59}}], "note_on_the_runs": "A run of rough relaxations has up to four, with the time of all and the steps of the longest.", "run_times": ["rough r²SCAN relaxations of a search, in our DFT code, 8 runs (180 to 182 atoms): 85 to 2,303 s each on 4 vCPUs (AMD EPYC, Intel Xeon).", "relaxations with a learned potential, and not DFT (182 atoms): 12 s on one shared H100.", "r²SCAN relaxation and single point, in our DFT code, 2 runs (180 to 182 atoms): 233 to 359 s each on 8 vCPUs (AMD EPYC).", "single points in HSE06, DD-PBE0, HISS, with the search for lower states, in our DFT code (182 atoms): 44 s on one H100.", "HSE06 relaxation and single point, in our DFT code (182 atoms): 29 s on one H100.", "r²SCAN force constants by finite differences, in our DFT code, 2 runs (180 to 182 atoms): 315 to 810 s each on 8 vCPUs (Intel Xeon).", "the molecule N₂ in each method, with its modes, in our DFT code (2 atoms): 208 s on 8 vCPUs (AMD EPYC 9755).", "rough r²SCAN relaxations of a search, in our DFT code (180 atoms): 44 s on 8 vCPUs (AMD EPYC).", "single points in HSE06, DD-PBE0, HISS, with the search for lower states, in our DFT code (180 atoms): 1,654 s on 16 vCPUs (Intel Xeon).", "HSE06 relaxation and single point, in our DFT code (180 atoms): 451 s on 16 vCPUs (AMD EPYC).", "single points in r²SCAN, HSE06, DD-PBE0, HISS, with the search for lower states, in our DFT code (180 atoms): 11,593 s on 32 vCPUs (Intel Xeon).", "single points in HSE06, with the search for lower states, in our DFT code (180 atoms): 43 s on one H100."]}